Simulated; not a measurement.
{"formula": "Sc3Pt2Zn", "space_group": "P-3m1", "property": "plasma frequency and Fermi velocity", "method": {"name": "r²SCAN", "program": "The DFT code and BoltzTraP2 26.3.1", "known_error": "In our tests on 28 metals, its plasma frequencies missed the measured ones by 13% in the median and were mostly too high, most of all in the magnets Fe and FeSn, at 1.7 and 2.6 times the measured."}, "notes": ["BoltzTraP2 interpolated the bands from 606 irreducible k-points. The sums over the Fermi surface are at 300 K, without spin–orbit coupling. The plasma frequency is Drude's, unscreened. All electrons are taken to have one mean free path λ, which isn't calculated. Correlations that make electrons heavier are left out."], "caution": "The crystal's structure or ground state is in some doubt; see the notes after the results.", "structure": {"cell": {"a": 4.65, "c": 5.753}, "sites": [["Sc", "1a", 0, 0, 0], ["Sc", "2d", "1/3", "2/3", 0.3206], ["Pt", "2d", "1/3", "2/3", 0.7968], ["Zn", "1b", 0, 0, 0.5]], "relaxed_in": "r²SCAN", "starting_structure": "a guess, made by putting other elements into another crystal's structure, and relaxing or resizing it with learned potentials"}, "values": {"plasma_frequency_eV": 4.76, "rms_fermi_velocity_1e5_m_per_s": 5.44, "resistivity_times_mean_free_path_1e-16_ohm_m2": 12.5, "lowest_plasma_frequency_eV": 3.83, "highest_plasma_frequency_eV": 5.17, "resistivity_times_mean_free_path_along_best_axis_1e-16_ohm_m2": 10.8, "resistivity_times_mean_free_path_along_worst_axis_1e-16_ohm_m2": 17.8}, "ground_state": {"method": "r²SCAN", "program": "dft", "energy_above_hull_meV_per_atom": 0, "magnetic_order": "none"}, "notes_on_the_results": {"notes": ["The plasma frequency is 5.17 eV in the ab plane and 3.83 along c, with a root mean square of 4.76. On their own k-mesh, these sums have 0.53 states per eV and atom at the Fermi level.", "The resistivity times λ is 10.8 × 10⁻¹⁶ Ω m² in the ab plane and 17.8 along c, with a harmonic mean of 12.5.", "The remaining notes are on the crystal's structure and ground state.", "Learned potentials relaxed some other structures of this formula and put them higher, and DFT didn't calculate them, so one may still be lower."]}, "run_times": {"this_property": ["r²SCAN single point with band energies, 2 runs (6 atoms, 525 k-points): 11 s (bands at 94 k-points) and 15 s (bands at 231 k-points) on 4 vCPUs (AMD EPYC).", "r²SCAN single point with band energies, 3 runs (6 atoms, 525 k-points): from 7 s (bands at 320 k-points) to 9 s (bands at 606 k-points) on 16 vCPUs (AMD EPYC), summing to 25 s.", "BoltzTraP2, band interpolation and Boltzmann transport, 3 runs (6 atoms, 5 bands): from 7 s (94 irreducible k-points) to 7 s (606 irreducible k-points) on 4 vCPUs (Intel Xeon), summing to 21 s.", "Together these used 9.8 vCPU-minutes."]}}